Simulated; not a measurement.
{"series": "Paramagnetic pairs with Ge on a site of La in hexagonal La₂O₃, at the charge 0", "what_changes": "its partner (a small v is a vacancy)", "about": "These values are gathered from the members' own records, and the series may have further members that aren't given here. A pair of members is compared in the methods that have both. The methods disagree on it if two put it in opposite orders, each by more than any stated margin, and it's otherwise too close to tell if one is within that margin. Signs are counted likewise. A percentage is null where the mean size is within the margin. Agreement between methods doesn't show that they're right.", "quantities": [{"quantity": "the principal hyperfine coupling of ¹³⁹La, for the shell and along the axis where it's largest in HSE06, in MHz", "methods_and_checks": ["These are calculated by DFT in VASP, in HSE06, a dielectric-dependent PBE0, r²SCAN and PBEsol, all at HSE06's static structure, with no spin–orbit coupling. Even in the hybrids, a small isotropic part can be off by tens of per cent or more for that reason, as each record's tests on radicals show. Each cell has one k-point. For the same spin density a coupling goes as 1/S. Against measured couplings, HSE06's median error in size was 7% for nuclei other than transition-metal guests' own, which passed our check, and 39% for those, which missed it: d³ and d⁵ ions were too small, and the d⁷ and d⁸ ions of Co, Ni and Cu too large."], "members": [{"member": "Al_La, S = 1/2", "note": "never the lowest charge", "HSE06": 31.9, "DD-PBE0": 32.5, "r²SCAN": 34.6, "PBEsol": 38.7}, {"member": "O_i, S = 1/2", "note": "never the lowest charge", "HSE06": 125.0, "DD-PBE0": 124.0, "r²SCAN": 141.0, "PBEsol": 119.0}, {"member": "Y_La, S = 1/2", "note": "never the lowest charge", "HSE06": 17.8, "DD-PBE0": 18.2, "r²SCAN": 18.5, "PBEsol": 23.5}, {"member": "v_O, S = 1/2", "note": "on site 2 of O's 2 kinds (4 La at a mean 2.39 Å in the crystal); never the lowest charge", "HSE06": 155.0, "DD-PBE0": 156.0, "r²SCAN": 166.0}]}, {"quantity": "the principal hyperfine coupling of ¹⁷O, for the shell and along the axis where it's largest in HSE06, in MHz", "methods_and_checks": ["These are calculated by DFT in VASP, in HSE06, a dielectric-dependent PBE0, r²SCAN and PBEsol, all at HSE06's static structure, with no spin–orbit coupling. Even in the hybrids, a small isotropic part can be off by tens of per cent or more for that reason, as each record's tests on radicals show. Each cell has one k-point. For the same spin density a coupling goes as 1/S. Against measured couplings, HSE06's median error in size was 7% for nuclei other than transition-metal guests' own, which passed our check, and 39% for those, which missed it: d³ and d⁵ ions were too small, and the d⁷ and d⁸ ions of Co, Ni and Cu too large."], "members": [{"member": "Al_La, S = 1/2", "note": "never the lowest charge", "HSE06": -86.3, "DD-PBE0": -86.1, "r²SCAN": -88.5, "PBEsol": -80.7}, {"member": "O_i, S = 1/2", "note": "never the lowest charge", "HSE06": -263.0, "DD-PBE0": -258.0, "r²SCAN": -275.0, "PBEsol": -204.0}, {"member": "Y_La, S = 1/2", "note": "never the lowest charge", "HSE06": -142.0, "DD-PBE0": -141.0, "r²SCAN": -144.0, "PBEsol": -127.0}, {"member": "v_O, S = 1/2", "note": "on site 2 of O's 2 kinds (4 La at a mean 2.39 Å in the crystal); never the lowest charge", "HSE06": -21.1, "DD-PBE0": -20.9, "r²SCAN": -23.4, "PBEsol": -18.1}], "agreement": {"margin": 1.0, "all methods": {"on_each_member's_sign": {"agree": 4, "disagree": 0}, "on_each_pair's_order": {"agree": 6, "disagree": 0}}, "DD-PBE0 against HSE06": {"on_each_member's_sign": {"agree": 4, "disagree": 0}, "on_each_pair's_order": {"agree": 6, "disagree": 0}, "mean_difference": 1.6, "mean_absolute_difference_as_percent_of_the_mean_size": 1.2, "mean_absolute_difference_in_changes_between_members_as_percent_of_their_mean_size": 1.9}, "r²SCAN against HSE06": {"on_each_member's_sign": {"agree": 4, "disagree": 0}, "on_each_pair's_order": {"agree": 6, "disagree": 0}, "mean_difference": -4.62, "mean_absolute_difference_as_percent_of_the_mean_size": 3.6, "mean_absolute_difference_in_changes_between_members_as_percent_of_their_mean_size": 3.9}, "PBEsol against HSE06": {"on_each_member's_sign": {"agree": 4, "disagree": 0}, "on_each_pair's_order": {"agree": 6, "disagree": 0}, "mean_difference": 20.6, "mean_absolute_difference_as_percent_of_the_mean_size": 16.1, "mean_absolute_difference_in_changes_between_members_as_percent_of_their_mean_size": 22.7}}}]}